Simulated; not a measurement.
{"formula": "Fr5AgO2Se", "space_group": "P4/mmm", "property": "effective masses", "method": {"name": "r²SCAN+rVV10 without spin–orbit coupling or phonons, as the bare bands' conductivity masses, averaged over each edge's carriers at 300 K", "program": "The DFT code and BoltzTraP2 26.3.1"}, "notes": ["A carrier's mass is the harmonic mean over directions.", "The distance to the next band is the least at one k-point, among the states within 0.1 eV of the edge.", "Values are capped at 50 mₑ. A heavier mass is only rough, and the interpolation's noise can make it far too light.", "The remaining notes are on the crystal's structure and ground state.", "Nearly all the compounds of Fr from which the hull is built are copies of like elements' compounds, so a missing competing phase is likelier than usual.", "r²SCAN+rVV10 puts Cu's and Ag's filled d levels too high, so such a compound's gap is typically 0.6 to 1.1 eV too narrow, and can close."], "caution": "Some of these results are doubtful; see the notes after them.", "structure": {"cell": {"a": 5.956, "c": 9.875}, "sites": [["Fr", "1a", 0, 0, 0], ["Fr", "4i", 0, 0.5, 0.2588], ["Ag", "1b", 0, 0, 0.5], ["O", "2g", 0, 0, 0.2969], ["Se", "1c", 0.5, 0.5, 0]], "relaxed_in": "r²SCAN+rVV10", "starting_structure": "a guess, made by putting other elements into another crystal's structure, with its cell estimated from like compounds, by learned potentials and a fit to DFT's volumes"}, "values": {"electron_mass_mₑ": 0.45, "electron_masses_by_direction_mₑ": {"in the ab plane": 0.53, "along c": 0.34}, "electron_density_of_states_mass_mₑ": 0.43, "effective_density_of_conduction_states_at_300_K_per_cm3": 7.2e+18, "conduction_bottom_at": "Γ", "distance_to_the_next_conduction_band_eV": 1.42, "hole_mass_mₑ": 1.7, "hole_masses_by_direction_mₑ": {"in the ab plane": 1.1, "along c": "over 50"}, "hole_density_of_states_mass_mₑ": 7.9, "effective_density_of_valence_states_at_300_K_per_cm3": 5.5e+20, "valence_top_at": "Z", "distance_to_the_next_valence_band_eV": 0.0}, "ground_state": {"method": "r²SCAN+rVV10", "program": "dft", "energy_above_hull_meV_per_atom": 33, "magnetic_order": "none"}, "notes_on_the_results": {"notes": ["Holes, whose edge lies at Z: 1.15 mₑ in the ab plane and 140 along c, with a harmonic mean of 1.72. Their density-of-states mass, with all bands and valleys, is 7.87 mₑ. Two bands meet at the edge, to within 5 meV.", "The gap of these bands, 0.91 eV, is well under HSE06's with spin–orbit coupling, 1.79, so their edges may be other states than the real ones, or have other shapes."], "on_the_method": {"known_error": "These bands' gap is far from HSE06's, which our tests don't cover, and a light band's mass can then be off by a factor of two or more."}}, "run_times": {"this_property": ["r²SCAN+rVV10 single point with band energies, 2 runs (9 atoms, 64 k-points): 46 s (bands at 24 k-points) and 59 s (bands at 1 k-point) on 4 vCPUs (Intel Xeon).", "r²SCAN+rVV10 single point with band energies, 5 runs (9 atoms, 64 k-points): from 28 s (bands at 112 k-points) to 55 s (bands at 320 k-points) on 16 vCPUs (Intel Xeon), summing to 3.6 min.", "BoltzTraP2, band interpolation and Boltzmann transport (9 atoms, 3 bands, 538 irreducible k-points): 10 s on 4 vCPUs (AMD EPYC).", "Together these used 65 vCPU-minutes."]}}